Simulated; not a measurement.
{"formula": "Mg5Ir2", "space_group": "P6_3/mmc", "property": "plasma frequency and Fermi velocity", "method": {"name": "r²SCAN", "program": "The DFT code and BoltzTraP2 26.3.1", "known_error": "In our tests on 28 metals, its plasma frequencies missed the measured ones by 13% in the median and were mostly too high, most of all in the magnets Fe and FeSn, at 1.7 and 2.6 times the measured."}, "notes": ["BoltzTraP2 interpolated the bands from 1632 irreducible k-points. The sums over the Fermi surface are at 300 K, without spin–orbit coupling. The plasma frequency is Drude's, unscreened. All electrons are taken to have one mean free path λ, which isn't calculated. Correlations that make electrons heavier are left out."], "structure": {"cell": {"a": 8.528, "c": 7.997}, "sites": [["Mg", "2a", 0, 0, 0], ["Mg", "6h", 0.5387, 0.0774, 0.25], ["Mg", "12k", 0.1902, 0.3804, 0.0646], ["Ir", "2c", "1/3", "2/3", 0.25], ["Ir", "6h", 0.8792, 0.7584, 0.25]], "relaxed_in": "r²SCAN", "starting_structure": "a guess, made by putting other elements into another crystal's structure, and relaxing or resizing it with learned potentials"}, "values": {"plasma_frequency_eV": 3.49, "rms_fermi_velocity_1e5_m_per_s": 4.74, "resistivity_times_mean_free_path_1e-16_ohm_m2": 22.0, "lowest_plasma_frequency_eV": 2.69, "highest_plasma_frequency_eV": 4.7, "resistivity_times_mean_free_path_along_best_axis_1e-16_ohm_m2": 13.4, "resistivity_times_mean_free_path_along_worst_axis_1e-16_ohm_m2": 32.7}, "ground_state": {"method": "r²SCAN", "program": "dft", "energy_above_hull_meV_per_atom": 8, "magnetic_order": "none"}, "notes_on_the_results": {"notes": ["The plasma frequency is 2.69 eV in the ab plane and 4.70 along c, with a root mean square of 3.49. On their own k-mesh, these sums have 0.37 states per eV and atom at the Fermi level.", "The resistivity times λ is 32.7 × 10⁻¹⁶ Ω m² in the ab plane and 13.4 along c, with a harmonic mean of 22.0."]}, "run_times": {"this_property": ["r²SCAN single point with band energies, 13 runs (28 atoms, 5×5×5 k-mesh): from 14 s (bands at 50 k-points) to 2.4 min (bands at 544 k-points) on 16 vCPUs (Intel Xeon), summing to 16 min.", "BoltzTraP2, band interpolation and Boltzmann transport, 6 runs (28 atoms, 7 bands): from 4 s (28 irreducible k-points) to 25 s (1,632 irreducible k-points) on 4 vCPUs (AMD EPYC), summing to 53 s.", "Together these used 4.4 vCPU-hours."]}}